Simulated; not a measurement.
{"series": "Adsorption of Sn(NMe2)4 on the bare nonpolar faces of hexagonal semiconductors", "what_changes": "the compound", "about": "These values are gathered from the members' own records, and the series may have further members that aren't given here. A pair of members is compared in the methods that have both. The methods disagree on it if two put it in opposite orders, each by more than any stated margin, and it's otherwise too close to tell if one is within that margin. Signs are counted likewise. A percentage is null where the mean size is within the margin. Agreement between methods doesn't show that they're right.", "quantities": [{"quantity": "adsorption energy, in eV", "methods_and_checks": ["Plane-wave PAW DFT, with one adsorbate in a periodic slab's cell. A learned potential proposed the poses, r²SCAN+rVV10 relaxed the best, and the other functionals took its lowest structure, which they relaxed again on metals and left as it was elsewhere, so another form may be lower in them. Each value is for the lowest structure found in which the adsorbate stays whole, counted from the clean slab and the free adsorbate, and is negative for binding. A member that reacted in every start, or in effect in its lowest structure, is missing. Reactions weren't searched for and no barrier was calculated, so a member with no remark on a lower product may be only metastable too. Members can also differ in their cell, as each one's coverage shows, and unlike surfaces in their slab's thickness and in how fully they're ended."], "members": [{"member": "bare AlN(10-10)", "note": "0.6 per nm²; N bonded to the surface's Al at 1.91 Å; the search also met a lower product of a reaction, at -6.43 eV in r²SCAN+rVV10; its class is unchecked against measurements", "r²SCAN+rVV10": -5.32, "rev-vdW-DF2": -4.82, "RPBE-D3": -4.88, "HSE06-D3": -5.64, "ωB97M-V": -5.52}, {"member": "bare GaN(10-10)", "note": "1.0 per nm²; Sn bonded to the surface's N at 2.12 Å; its class is unchecked against measurements", "r²SCAN+rVV10": -4.74, "rev-vdW-DF2": -4.14, "RPBE-D3": -4.13, "HSE06-D3": -4.9, "ωB97M-V": -4.92}, {"member": "bare wurtzite ZnO(10-10)", "note": "0.7 per nm²; Sn bonded to the surface's O at 2.09 Å; its class is unchecked against measurements", "r²SCAN+rVV10": -3.6, "rev-vdW-DF2": -3.04, "RPBE-D3": -3.5, "HSE06-D3": -3.51, "ωB97M-V": -3.59}], "agreement": {"margin": 0.05, "all methods": {"on_each_member's_sign": {"agree": 3, "disagree": 0}, "on_each_pair's_order": {"agree": 3, "disagree": 0}}, "rev-vdW-DF2 against r²SCAN+rVV10": {"on_each_member's_sign": {"agree": 3, "disagree": 0}, "on_each_pair's_order": {"agree": 3, "disagree": 0}, "mean_difference": 0.553, "mean_absolute_difference_as_percent_of_the_mean_size": 12.2, "mean_absolute_difference_in_changes_between_members_as_percent_of_their_mean_size": 5.8}, "RPBE-D3 against r²SCAN+rVV10": {"on_each_member's_sign": {"agree": 3, "disagree": 0}, "on_each_pair's_order": {"agree": 3, "disagree": 0}, "mean_difference": 0.383, "mean_absolute_difference_as_percent_of_the_mean_size": 8.4, "mean_absolute_difference_in_changes_between_members_as_percent_of_their_mean_size": 29.7}, "HSE06-D3 against r²SCAN+rVV10": {"on_each_member's_sign": {"agree": 3, "disagree": 0}, "on_each_pair's_order": {"agree": 3, "disagree": 0}, "mean_difference": -0.13, "mean_absolute_difference_as_percent_of_the_mean_size": 4.2, "mean_absolute_difference_in_changes_between_members_as_percent_of_their_mean_size": 23.8}, "ωB97M-V against r²SCAN+rVV10": {"on_each_member's_sign": {"agree": 3, "disagree": 0}, "on_each_pair's_order": {"agree": 3, "disagree": 0}, "mean_difference": -0.123, "mean_absolute_difference_as_percent_of_the_mean_size": 2.9, "mean_absolute_difference_in_changes_between_members_as_percent_of_their_mean_size": 12.2}}}]}